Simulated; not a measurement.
{"formula": "Ac2FeN3", "space_group": "Immm", "property": "effective masses", "method": {"name": "r²SCAN without spin–orbit coupling or phonons, as the bare bands' conductivity masses, averaged over each edge's carriers at 300 K", "program": "The DFT code and BoltzTraP2 26.3.1", "known_error": "We have no test on magnets, whose masses depend strongly on the functional."}, "notes": ["A carrier's mass is the harmonic mean over directions.", "The distance to the next band is the least at one k-point, among the states within 0.1 eV of the edge.", "Spin–orbit coupling on its heavy atoms can change the masses markedly.", "The moments are held in their order, which a real crystal may have lost at 300 K. Another order, even of nearly the same energy, can halve or double a heavy mass.", "The remaining notes are on the crystal's structure and ground state.", "r²SCAN can choose the wrong magnetic order, or give one to a crystal that really has none."], "caution": "Some of these results are doubtful; see the notes after them.", "structure": {"cell": {"a": 3.858, "b": 3.91, "c": 13.069}, "sites": [["Fe", "2a", 0, 0, 0], ["Ac", "4i", 0, 0, 0.3546], ["N", "2d", 0.5, 0, 0.5], ["N", "4i", 0, 0, 0.152]], "relaxed_in": "r²SCAN", "starting_structure": "a guess, made by putting other elements into another crystal's structure, and relaxing or resizing it with learned potentials"}, "values": {"electron_mass_mₑ": 0.5, "electron_masses_by_direction_mₑ": {"along a": 0.28, "along c": 0.52, "along b": 2.1}, "electron_density_of_states_mass_mₑ": 1.3, "effective_density_of_conduction_states_at_300_K_per_cm3": 3.6e+19, "distance_to_the_next_conduction_band_of_its_spin_eV": 0.21, "hole_mass_mₑ": 1.2, "hole_masses_by_direction_mₑ": {"along c": 0.78, "along a": 1.3, "along b": 2.9}, "hole_density_of_states_mass_mₑ": 2.8, "effective_density_of_valence_states_at_300_K_per_cm3": 1.2e+20, "distance_to_the_next_valence_band_of_its_spin_eV": 0.09}, "ground_state": {"method": "r²SCAN", "program": "dft", "energy_above_hull_meV_per_atom": 33, "magnetic_order": "antiferromagnetic"}, "notes_on_the_results": {"notes": ["The gap of these bands, 0.39 eV, is well under HSE06's, 0.66, but HSE06 can overstate the gaps of such compounds, so either may be the nearer.", "The real crystal may be a metal, without these band edges.", "The magnetic cell is twice as large as the crystal's primitive cell. That folds the bands, so the next band can be the same one, brought from another wavevector.", "The remaining notes are on the crystal's structure and ground state.", "Without a U, the gap in r²SCAN of a compound with moments on an open d shell can be several times too narrow."]}, "run_times": {"this_property": ["r²SCAN single point with band energies, 6 runs (12 atoms, 200 k-points, spin-polarised): from 30 s (bands at 84 k-points) to 56 s (bands at 260 k-points) on 16 vCPUs (AMD EPYC), summing to 4.6 min.", "BoltzTraP2, band interpolation and Boltzmann transport (12 atoms, 12 bands, 602 irreducible k-points): 8 s on 4 vCPUs (AMD EPYC).", "Together these used 74 vCPU-minutes."]}}